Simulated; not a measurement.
{"property": "local vibrational modes of a defect", "host": "α-Al₂O₃", "formula": "Al2O3", "defect": "Y on a site of Al paired with an interstitial H", "symbol": "Y_Al–H_i", "charge": "-1", "space_group_of_the_host": "R-3c", "series": ["Local modes of an interstitial H paired with another defect, in α-Al₂O₃", "Local modes of Y_Al–H_i in α-Al₂O₃, by charge", "Local modes of Y_Al–H_i(-1) across hosts"], "method": "Every value is calculated by DFT, and not measured, in the plane-wave PAW program VASP 6.6.1, and is in the meta-GGA r²SCAN unless it's under another method's name. The cell has 80 sites, on the lattice of r²SCAN in our DFT code, with one mean-value k-point, a cutoff of 500 eV and the PAW files Al, H_GW, O_GW_new and Y_sv. Its charge has a uniform background, and its forces no correction for that. Each run began with a rough one in PBEsol, from neutral atoms, whose mismatch in charge can set off a BRMIX warning there. The form and spin that it starts from were the lowest at this charge in HSE06, in a search of many sites, shapes and spins in our DFT code, on an earlier build, in which this charge is stable for some Fermi levels. That leaves out states whose carrier spreads into the host's bands. Such a search misses a lower form in about 4% of cases. r²SCAN relaxed that start, and moved the light atom (H#1) by ±0.02 Å along three axes. The other force constants began as the perfect supercell's in r²SCAN, with guessed springs for new bonds. Those that a local mode needs were then calculated, by further moves along it, until at least 95% of it lay along calculated moves. That analysis is by our own code. To compare methods, the screened hybrid HSE06 and the GGAs PBEsol and RPBE were each set to relax the defect in that cell, and to move it there along the highest of those modes, up to three (only the highest of a degenerate set), allowing for a small change in their shape. All keep that one lattice. Each method's own would change its values. A stretch's anharmonic levels solve Schrödinger's equation on r²SCAN's curve along that mode alone. That leaves out its coupling to bends, rotation and the neighbours' own motion, which matters most for H between two atoms or in a strong hydrogen bond. There is no dispersion term, spin–orbit coupling, temperature or zero-point expansion of the lattice.", "lab_check": "For modes of H, r²SCAN passed a check against 43 measured lines, mostly stretches, in Si, Ge, III–V and II–VI compounds and oxides. Taking the anharmonic fundamental where one is given, it was 3.3% off on average and 12% at worst, and its changes between defects in one host were 15% off, with the right sign in all 61 that were over 3%. Ten of those stretches have only a harmonic value, which was 5% too high on average. With the same anharmonic shifts, HSE06 was about 4% off (mostly too high), PBEsol 6% (mostly too low) and RPBE 3%. Over both H and heavier atoms, 45 isotope shifts were 4.6% off. Most of the measured lines were read in abstracts, reviews and tables, and no mode in a gap of the host's bands was among them.", "known_error": "In 95 defects in oxides, nitrides and other crystals with wide gaps, a cell of about twice this size changed local modes by 0.5% on average and 2.6% at most, but for one that relaxed otherwise. A 2×2×2 k-mesh changed those of about 120 defects by 0.2% on average and 3% at most. Harder PAW files at 950 eV changed 115 defects' modes by 0.5% on average and 7% at most. Moving every atom changed three defects' by at most 0.2%. A mode near a band's edge can count as local in one cell and not in another, and one can be missed if it's weakly localised, above all in a gap, or if it lies mostly on a displaced neighbour. Under 1,000 cm⁻¹ HSE06's values, which come from its forces, are now and then rough. ", "definitions": "A local mode here lies outside the perfect crystal's phonon bands (over 1% above their top, or in a gap and 2.5% clear of them), and has at least 30% of its kinetic energy on the light atoms and their neighbours. The defect's other atoms may have modes of their own, which are given apart, and only where they were calculated and lie over 2% above the bands. The point group is that of the atoms within about 3 Å of the defect, to 0.05 Å. Modes that it makes degenerate are given as one, at their mean, since the cell's shape and its k-points can split them, and can lower the point group too. Wavenumbers are harmonic unless they're called anharmonic, and are for each element's commonest isotope. Whether a mode shows in infrared absorption or Raman scattering isn't calculated. A light atom's force constants and own wavenumbers are with every other atom held, along its three principal axes, and aren't lines of a spectrum. Its quartiles are those of the wavenumbers among which its kinetic energy along that axis is shared once all atoms move. Inside the host's bands these are rough, since they rest mostly on the perfect crystal's force constants, and are no sharp lines. A small v is a vacancy.", "structure_in_r²SCAN": {"shape": "One Y lies on a 6-fold site of Al, with 1 H at 1.82 Å and 6 O at 2.09 to 2.26 Å. One H lies between the sites, with 1 Al at 1.60 Å and 1 Y at 1.82 Å. Those two atoms are 1.82 Å apart.", "point_group": "C3", "atoms_Å": {"H#1": "0.000 0.000 0.000", "Al#2": "-0.001 -0.004 -1.596", "Y#3": "-0.002 -0.005 1.825"}, "largest_force_left_eV/Å": 0.009}, "electrons_in_r²SCAN": {"net_spin_μB": 0, "least_gap_within_one_spin_at_the_k_point_eV": 5.52, "energies_of_other_net_spins_above_it_unrelaxed_eV": {"2 μB": 5.77}}, "top_of_the_host's_phonon_bands_in_r²SCAN": "877 cm⁻¹, from the force constants of a perfect cell of 190 sites. Those lack the long-range field of the longest longitudinal optical waves, which may lie higher, or in a gap. Without that field a gap among the optical bands can also close, and a mode in it then isn't listed.", "local_modes": [{"r²SCAN_wavenumber_cm⁻¹": 2470, "degeneracy": 1, "lies": "182% above the host's phonon bands", "motion": "H#1 moves to and fro between Al#2 and Y#3, lengthening one distance as it shortens the other: an asymmetric stretch.", "shares_of_its_kinetic_energy": {"H#1": 0.99}, "moves_for_a_longest_of_1": {"H#1": "0.00 0.00 1.00"}, "changes_of_bonds_with_those_moves": {"H#1–Al#2": 1.01, "H#1–Y#3": -1.01}, "direction_of_H#1's_move": "0° from the c axis", "isotopes_in_r²SCAN": [{"change": "D in place of H at H#1", "wavenumber_cm⁻¹": 1758, "shift_cm⁻¹": -711.8, "ratio_of_H's_to_D's": 1.405}], "anharmonic_in_r²SCAN": {"fundamental_cm⁻¹": "not given, as the stretch pulls on the neighbours too hard for one coordinate to describe it, which makes its harmonic value rough too", "change_in_Al#2–H#1_in_Å_and_energy_in_eV": ["-0.298 1.131", "-0.149 0.258", "0.000 0.000", "0.149 0.249", "0.298 1.046"]}, "by_method_cm⁻¹": {"r²SCAN": 2470, "HSE06": 2455, "PBEsol": 2409, "RPBE": 2442}, "methods'_range_as_%_of_their_mean": 2.5}, {"r²SCAN_wavenumber_cm⁻¹": 1215, "degeneracy": 2, "split_in_this_cell_into_cm⁻¹": [1215, 1214], "lies": "38% above the host's phonon bands", "motion": "H#1 moves across its bonds to Al#2 and Y#3: a bend, or wag.", "shares_of_its_kinetic_energy": {"H#1": 0.9}, "isotopes_in_r²SCAN": [{"change": "D in place of H at H#1", "wavenumber_cm⁻¹": 908, "shift_cm⁻¹": -306.2, "ratio_of_H's_to_D's": 1.337}], "by_method_cm⁻¹": {"r²SCAN": 1215, "HSE06": 1193, "PBEsol": 1134, "RPBE": 1161}, "methods'_range_as_%_of_their_mean": 7.0}], "light_atoms_in_r²SCAN": [{"atom": "H#1", "neighbours_Å": {"Al#2": 1.596, "Y#3": 1.825}, "angle_between_them_°": 180, "principal_axes": [{"axis": "0.00 0.00 1.00", "force_constant_eV/Å²": 22.3, "own_wavenumber_cm⁻¹": 2455, "quartiles_cm⁻¹": [2470, 2470, 2470]}, {"axis": "0.81 -0.58 0.00", "force_constant_eV/Å²": 5.02, "own_wavenumber_cm⁻¹": 1163, "quartiles_cm⁻¹": [1220, 1220, 1220]}, {"axis": "0.58 0.81 0.00", "force_constant_eV/Å²": 5.0, "own_wavenumber_cm⁻¹": 1162, "quartiles_cm⁻¹": [1210, 1210, 1210]}], "harmonic_zero_point_energy_saved_by_D_meV": 85}], "bonds_by_method_Å": {"H#1–Al#2": {"r²SCAN": 1.596, "HSE06": 1.597, "PBEsol": 1.612, "RPBE": 1.6}}, "host_crystal": {"primitive_cell_Å": ["-4.7596 0.0000 0.0000", "2.3798 -4.1219 0.0000", "-2.3798 1.3740 4.3321"], "supercell_matrices": {"80 sites": [[-2, -2, 0], [-2, 0, 0], [0, 0, -2]]}}, "run_times": ["r²SCAN relaxation, force constants and local modes, in VASP, in the small cell (81 atoms): 1,552 s on 16 vCPUs (AMD EPYC).", "HSE06 relaxation and displacements, in VASP, in the small cell (81 atoms): 1,892 s on 16 vCPUs (AMD EPYC).", "PBEsol relaxation and displacements, in VASP, in the small cell (81 atoms): 150 s on 16 vCPUs (Intel Xeon).", "RPBE relaxation and displacements, in VASP, in the small cell (81 atoms): 214 s on 16 vCPUs (Intel Xeon).", "r²SCAN single point at another spin, in VASP, in the small cell (81 atoms): 142 s on 16 vCPUs (Intel Xeon)."]}